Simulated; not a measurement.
{"formula": "ZrPd2Pt5", "space_group": "I4/mmm", "property": "Bader charges", "method": {"name": "r²SCAN, with Bader's analysis of the density", "program": "our DFT code", "known_error": "In our tests on over 100 crystals, our DFT code's and VASP's mean charges of an element differed by 0.01 e in the median, and by about 0.3 e at most, in perchlorates, where our DFT code's match a calculation with all the electrons."}, "notes": ["Sites are numbered by element in the order of the structure's list, and are given only where an element's atoms differ by 0.05 e or more.", "A Bader charge is not an oxidation state: in a salt it's usually smaller, and in an alloy it also counts how the atoms share the space.", "Our own script averages the atoms' charges, and gives any maximum of the density on a bond between two like atoms of a non-metal or metalloid to those atoms.", "Electrons between the atoms, as in an electride, count as an atom's unless the density has a maximum there.", "The values leave out spin–orbit coupling."], "values": {"mean_charges_e": {"Zr": 1.96, "Pd": 0.07, "Pt": -0.42}, "charges_of_unlike_sites_e": {"Pt1": -0.52, "Pt2": -0.4}, "mean_basin_volumes_Å3": {"Zr": 11.1, "Pd": 14.7, "Pt": 17.1}}, "structure": {"cell": {"a": 3.989, "c": 15.823}, "sites": [["Zr", "2a", 0, 0, 0], ["Pd", "4e", 0, 0, 0.2535], ["Pt", "2b", 0, 0, 0.5], ["Pt", "8g", 0, 0.5, 0.1245]], "relaxed_in": "r²SCAN", "starting_structure": "a guess, made by putting other elements into another crystal's structure, and relaxing or resizing it with learned potentials"}, "ground_state": {"method": "r²SCAN", "program": "our DFT code", "energy_above_hull_meV_per_atom": 0, "magnetic_order": "none"}, "run_times": {"this_property": ["Our DFT code, r²SCAN single point with Bader charges (8 atoms, 800 k-points): 26 s on 4 vCPUs (AMD EPYC)."]}}